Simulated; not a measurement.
{"series": "The (111) films of IrAl (CsCl type) with both faces ending in Al", "what_changes": "the thickness", "about": "These values are gathered from the members' own records, and the series may have further members that aren't given here. A pair of members is compared in the methods that have both. The methods disagree on it if two put it in opposite orders, each by more than any stated margin, and it's otherwise too close to tell if one is within that margin. Signs are counted likewise. A percentage is null where the mean size is within the margin. Agreement between methods doesn't show that they're right.", "quantities": [{"quantity": "the ballistic conductance per area along [10-1], in 1/(fΩ m²)", "methods_and_checks": ["Plane-wave DFT in VASP, for perfect, free-standing cuts through the crystal, relaxed in r²SCAN in their shortest repeat, and scaled to each other method's lattice. PBEsol+SOC has spin–orbit coupling. Sizes are nominal. The ballistic conductance counts the open channels at 300 K, and isn't a resistivity. It hasn't been checked against measurements."], "members": [{"member": "0.43 nm, of Al3Ir2", "r²SCAN": 0.64, "PBEsol": 0.653, "RPBE": 0.595, "PBEsol+SOC": 0.604}, {"member": "0.78 nm, of Al5Ir4", "r²SCAN": 0.642, "PBEsol": 0.62, "RPBE": 0.593, "PBEsol+SOC": 0.54}, {"member": "1.12 nm, of Al7Ir6", "r²SCAN": 0.557, "PBEsol": 0.548, "RPBE": 0.535, "PBEsol+SOC": 0.512}, {"member": "1.82 nm, of Al11Ir10", "r²SCAN": 0.399, "PBEsol": 0.406, "RPBE": 0.395, "PBEsol+SOC": 0.39}, {"member": "3.03 nm, of Al18Ir17", "r²SCAN": 0.305, "PBEsol": 0.302, "RPBE": 0.294, "PBEsol+SOC": 0.297}], "agreement": {"margin": 0.009, "all methods": {"on_each_member's_sign": {"agree": 5, "disagree": 0}, "on_each_pair's_order": {"agree": 9, "disagree": 0, "too_close_to_tell": 1}}, "PBEsol against r²SCAN": {"on_each_member's_sign": {"agree": 5, "disagree": 0}, "on_each_pair's_order": {"agree": 9, "disagree": 0, "too_close_to_tell": 1}, "mean_difference": -0.0028, "mean_absolute_difference_as_percent_of_the_mean_size": 2.1, "mean_absolute_difference_in_changes_between_members_as_percent_of_their_mean_size": 9.4}, "RPBE against r²SCAN": {"on_each_member's_sign": {"agree": 5, "disagree": 0}, "on_each_pair's_order": {"agree": 9, "disagree": 0, "too_close_to_tell": 1}, "mean_difference": -0.0262, "mean_absolute_difference_as_percent_of_the_mean_size": 5.2, "mean_absolute_difference_in_changes_between_members_as_percent_of_their_mean_size": 13.6}, "PBEsol+SOC against r²SCAN": {"on_each_member's_sign": {"agree": 5, "disagree": 0}, "on_each_pair's_order": {"agree": 9, "disagree": 0, "too_close_to_tell": 1}, "mean_difference": -0.04, "mean_absolute_difference_as_percent_of_the_mean_size": 7.9, "mean_absolute_difference_in_changes_between_members_as_percent_of_their_mean_size": 24.5}}}, {"quantity": "the ballistic conductance per area along [1-21], in 1/(fΩ m²)", "methods_and_checks": ["Plane-wave DFT in VASP, for perfect, free-standing cuts through the crystal, relaxed in r²SCAN in their shortest repeat, and scaled to each other method's lattice. PBEsol+SOC has spin–orbit coupling. Sizes are nominal. The ballistic conductance counts the open channels at 300 K, and isn't a resistivity. It hasn't been checked against measurements."], "members": [{"member": "0.43 nm, of Al3Ir2", "r²SCAN": 0.64, "PBEsol": 0.658, "RPBE": 0.601, "PBEsol+SOC": 0.598}, {"member": "0.78 nm, of Al5Ir4", "r²SCAN": 0.625, "PBEsol": 0.607, "RPBE": 0.581, "PBEsol+SOC": 0.536}, {"member": "1.12 nm, of Al7Ir6", "r²SCAN": 0.555, "PBEsol": 0.544, "RPBE": 0.529, "PBEsol+SOC": 0.512}, {"member": "1.82 nm, of Al11Ir10", "r²SCAN": 0.404, "PBEsol": 0.41, "RPBE": 0.398, "PBEsol+SOC": 0.392}, {"member": "3.03 nm, of Al18Ir17", "r²SCAN": 0.306, "PBEsol": 0.304, "RPBE": 0.296, "PBEsol+SOC": 0.297}], "agreement": {"margin": 0.009, "all methods": {"on_each_member's_sign": {"agree": 5, "disagree": 0}, "on_each_pair's_order": {"agree": 10, "disagree": 0}}, "PBEsol against r²SCAN": {"on_each_member's_sign": {"agree": 5, "disagree": 0}, "on_each_pair's_order": {"agree": 10, "disagree": 0}, "mean_difference": -0.0014, "mean_absolute_difference_as_percent_of_the_mean_size": 2.2, "mean_absolute_difference_in_changes_between_members_as_percent_of_their_mean_size": 10.0}, "RPBE against r²SCAN": {"on_each_member's_sign": {"agree": 5, "disagree": 0}, "on_each_pair's_order": {"agree": 10, "disagree": 0}, "mean_difference": -0.025, "mean_absolute_difference_as_percent_of_the_mean_size": 4.9, "mean_absolute_difference_in_changes_between_members_as_percent_of_their_mean_size": 11.8}, "PBEsol+SOC against r²SCAN": {"on_each_member's_sign": {"agree": 5, "disagree": 0}, "on_each_pair's_order": {"agree": 10, "disagree": 0}, "mean_difference": -0.039, "mean_absolute_difference_as_percent_of_the_mean_size": 7.7, "mean_absolute_difference_in_changes_between_members_as_percent_of_their_mean_size": 21.5}}}, {"quantity": "the excess energy over the bulk and any surplus element, for the nominal surface, as a mean of both faces, in J/m²", "methods_and_checks": ["Plane-wave DFT in VASP, for perfect, free-standing cuts through the crystal, relaxed in r²SCAN in their shortest repeat, and scaled to each other method's lattice. PBEsol+SOC has spin–orbit coupling. Sizes are nominal. The ballistic conductance counts the open channels at 300 K, and isn't a resistivity. It hasn't been checked against measurements."], "members": [{"member": "0.43 nm, of Al3Ir2", "r²SCAN": 1.72, "PBEsol": 1.79, "RPBE": 1.41}, {"member": "0.78 nm, of Al5Ir4", "r²SCAN": 1.55, "PBEsol": 1.6, "RPBE": 1.26}, {"member": "1.12 nm, of Al7Ir6", "r²SCAN": 1.49, "PBEsol": 1.55, "RPBE": 1.21}, {"member": "1.82 nm, of Al11Ir10", "r²SCAN": 1.39, "PBEsol": 1.46, "RPBE": 1.13}, {"member": "3.03 nm, of Al18Ir17", "r²SCAN": 1.36, "PBEsol": 1.44, "RPBE": 1.11}], "agreement": {"margin": 0.03, "all methods": {"on_each_member's_sign": {"agree": 5, "disagree": 0}, "on_each_pair's_order": {"agree": 9, "disagree": 0, "too_close_to_tell": 1}}, "PBEsol against r²SCAN": {"on_each_member's_sign": {"agree": 5, "disagree": 0}, "on_each_pair's_order": {"agree": 9, "disagree": 0, "too_close_to_tell": 1}, "mean_difference": 0.066, "mean_absolute_difference_as_percent_of_the_mean_size": 4.4, "mean_absolute_difference_in_changes_between_members_as_percent_of_their_mean_size": 8.0}, "RPBE against r²SCAN": {"on_each_member's_sign": {"agree": 5, "disagree": 0}, "on_each_pair's_order": {"agree": 9, "disagree": 0, "too_close_to_tell": 1}, "mean_difference": -0.278, "mean_absolute_difference_as_percent_of_the_mean_size": 18.5, "mean_absolute_difference_in_changes_between_members_as_percent_of_their_mean_size": 17.0}}}]}